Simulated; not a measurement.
{"series": "The ideal strength of zinc-blende AlAs in tension along [1 0 0], by pressure", "what_changes": "the hydrostatic pressure", "about": "These values are gathered from the members' own records, and the series may have further members that aren't given here. A pair of members is compared in the methods that have both. The methods disagree on it if two put it in opposite orders, each by more than any stated margin, and it's otherwise too close to tell if one is within that margin. Signs are counted likewise. A percentage is null where the mean size is within the margin. Agreement between methods doesn't show that they're right.", "quantities": [{"quantity": "the peak stress, in GPa", "methods_and_checks": [{"for": ["-2 GPa", "4 GPa", "8 GPa"], "about": "The ideal strength is the first peak of the true stress against the engineering strain, along a path that keeps the cell's periodicity and the symmetry that the load leaves. It is an upper bound for a crystal with no defects, and real ones usually fail far below it. Each functional followed its own path in VASP 6.6.1 (a patched build), but any value of HSE06's is an estimate from a single point. Values of this sort haven't been checked against measurements."}, {"for": ["0 GPa"], "about": "The ideal strength is the first peak of the true stress against the engineering strain, along a path that keeps the cell's periodicity and the symmetry that the load leaves. It is an upper bound for a crystal with no defects, and real ones usually fail far below it. Each functional followed its own path in VASP 6.6.1 (a patched build), but any value of HSE06's is an estimate from a single point. On the cases calculated so far, the main method missed its check against published measurements, most of them taken from abstracts or at second hand: the limit in tension should be at least the strength of the best whiskers, nanowires and sheets, and was 2.4 times that at the median of 31 axes. But it was over 10% below in 5, mostly fcc metals along [1 1 0], whose measurements are themselves doubtful. Over all, the order was right in 84% of the pairs whose measurements differ by over 30%."}], "members": [{"member": "-2 GPa", "note": "HSE06's estimate is rough, since on its coarser k-mesh the same estimate of r²SCAN's own stress is 6% off.", "r2SCAN": 24.0, "PBEsol": 20.8, "RPBE": 18.8, "HSE06": 24.1}, {"member": "0 GPa", "r2SCAN": 26.3, "PBEsol": 22.3, "RPBE": 21.1, "HSE06": 26.3}, {"member": "4 GPa", "note": "In r²SCAN the path becomes unstable at about 25.7% strain and 26.8 GPa, which is 90% of its highest stress, by a long elastic wave that runs along about (0.7, -0.7, 0) in x, y and z and moves the atoms along (0.7, 0.7, 0). Beyond that the crystal would leave this path. It may fail there, or turn into a less symmetric form that carries more, which wasn't followed. HSE06's estimate is rough, since on its coarser k-mesh the same estimate of r²SCAN's own stress is 9% off.", "r2SCAN": 29.6, "PBEsol": 24.4, "RPBE": 23.9, "HSE06": 29.2}, {"member": "8 GPa", "note": "In r²SCAN the path becomes unstable at about 20.8% strain and 23.7 GPa, which is 75% of its highest stress, by a long elastic wave that runs along about (0.7, -0.7, 0) in x, y and z and moves the atoms along (0.7, 0.7, 0). Beyond that the crystal would leave this path. It may fail there, or turn into a less symmetric form that carries more, which wasn't followed. HSE06's estimate is rough, since on its coarser k-mesh the same estimate of r²SCAN's own stress is 17% off.", "r2SCAN": 31.6, "PBEsol": 25.5, "RPBE": 25.7, "HSE06": 32.1}], "agreement": {"margin": 0.2, "all methods": {"on_each_member's_sign": {"agree": 4, "disagree": 0}, "on_each_pair's_order": {"agree": 6, "disagree": 0}}, "PBEsol against r2SCAN": {"on_each_member's_sign": {"agree": 4, "disagree": 0}, "on_each_pair's_order": {"agree": 6, "disagree": 0}, "mean_difference": -4.63, "mean_absolute_difference_as_percent_of_the_mean_size": 16.6, "mean_absolute_difference_in_changes_between_members_as_percent_of_their_mean_size": 37.9}, "RPBE against r2SCAN": {"on_each_member's_sign": {"agree": 4, "disagree": 0}, "on_each_pair's_order": {"agree": 6, "disagree": 0}, "mean_difference": -5.5, "mean_absolute_difference_as_percent_of_the_mean_size": 19.7, "mean_absolute_difference_in_changes_between_members_as_percent_of_their_mean_size": 10.0}, "HSE06 against r2SCAN": {"on_each_member's_sign": {"agree": 4, "disagree": 0}, "on_each_pair's_order": {"agree": 6, "disagree": 0}, "mean_difference": 0.05, "mean_absolute_difference_as_percent_of_the_mean_size": 0.9, "mean_absolute_difference_in_changes_between_members_as_percent_of_their_mean_size": 10.7}}}, {"quantity": "the strain at the peak, in per cent", "methods_and_checks": [{"for": ["-2 GPa", "4 GPa", "8 GPa"], "about": "The ideal strength is the first peak of the true stress against the engineering strain, along a path that keeps the cell's periodicity and the symmetry that the load leaves. It is an upper bound for a crystal with no defects, and real ones usually fail far below it. Each functional followed its own path in VASP 6.6.1 (a patched build), but any value of HSE06's is an estimate from a single point. Values of this sort haven't been checked against measurements."}, {"for": ["0 GPa"], "about": "The ideal strength is the first peak of the true stress against the engineering strain, along a path that keeps the cell's periodicity and the symmetry that the load leaves. It is an upper bound for a crystal with no defects, and real ones usually fail far below it. Each functional followed its own path in VASP 6.6.1 (a patched build), but any value of HSE06's is an estimate from a single point. On the cases calculated so far, the main method missed its check against published measurements, most of them taken from abstracts or at second hand: the limit in tension should be at least the strength of the best whiskers, nanowires and sheets, and was 2.4 times that at the median of 31 axes. But it was over 10% below in 5, mostly fcc metals along [1 1 0], whose measurements are themselves doubtful. Over all, the order was right in 84% of the pairs whose measurements differ by over 30%."}], "members": [{"member": "-2 GPa", "note": "HSE06's estimate is rough, since on its coarser k-mesh the same estimate of r²SCAN's own stress is 6% off.", "r2SCAN": 35.0, "PBEsol": 32.5, "RPBE": 35.0}, {"member": "0 GPa", "r2SCAN": 35.0, "PBEsol": 30.0, "RPBE": 32.5}, {"member": "4 GPa", "note": "In r²SCAN the path becomes unstable at about 25.7% strain and 26.8 GPa, which is 90% of its highest stress, by a long elastic wave that runs along about (0.7, -0.7, 0) in x, y and z and moves the atoms along (0.7, 0.7, 0). Beyond that the crystal would leave this path. It may fail there, or turn into a less symmetric form that carries more, which wasn't followed. HSE06's estimate is rough, since on its coarser k-mesh the same estimate of r²SCAN's own stress is 9% off.", "r2SCAN": 32.5, "PBEsol": 29.0, "RPBE": 30.0}, {"member": "8 GPa", "note": "In r²SCAN the path becomes unstable at about 20.8% strain and 23.7 GPa, which is 75% of its highest stress, by a long elastic wave that runs along about (0.7, -0.7, 0) in x, y and z and moves the atoms along (0.7, 0.7, 0). Beyond that the crystal would leave this path. It may fail there, or turn into a less symmetric form that carries more, which wasn't followed. HSE06's estimate is rough, since on its coarser k-mesh the same estimate of r²SCAN's own stress is 17% off.", "r2SCAN": 30.0, "PBEsol": 27.5, "RPBE": 28.9}], "agreement": {"margin": 2.0, "all methods": {"on_each_member's_sign": {"agree": 4, "disagree": 0}, "on_each_pair's_order": {"agree": 3, "disagree": 0, "too_close_to_tell": 3}}, "PBEsol against r2SCAN": {"on_each_member's_sign": {"agree": 4, "disagree": 0}, "on_each_pair's_order": {"agree": 3, "disagree": 0, "too_close_to_tell": 3}, "mean_difference": -3.38, "mean_absolute_difference_as_percent_of_the_mean_size": 10.2, "mean_absolute_difference_in_changes_between_members_as_percent_of_their_mean_size": 48.6}, "RPBE against r2SCAN": {"on_each_member's_sign": {"agree": 4, "disagree": 0}, "on_each_pair's_order": {"agree": 4, "disagree": 0, "too_close_to_tell": 2}, "mean_difference": -1.53, "mean_absolute_difference_as_percent_of_the_mean_size": 4.6, "mean_absolute_difference_in_changes_between_members_as_percent_of_their_mean_size": 50.9}}}]}